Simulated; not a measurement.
{"formula": "Ra4Te3Se", "space_group": "Cmmm", "property": "effective masses", "method": {"name": "r²SCAN+rVV10 without spin–orbit coupling or phonons, as the bare bands' conductivity masses, averaged over each edge's carriers at 300 K", "program": "The DFT code and BoltzTraP2 26.3.1", "known_error": "In our tests against HSE06 with spin–orbit coupling, r²SCAN's mean masses were 8% off for the electrons of 12 semiconductors and 13% off for the holes of nine, which were mostly too light."}, "notes": ["A carrier's mass is the harmonic mean over directions.", "The distance to the next band is the least at one k-point, among the states within 0.1 eV of the edge.", "Spin–orbit coupling on its heavy atoms can change the masses markedly.", "The remaining notes are on the crystal's structure and ground state.", "Nearly all the compounds of Ra from which the hull is built are copies of like elements' compounds, so a missing competing phase is likelier than usual.", "The gap in r²SCAN+rVV10 is typically 20 to 30% too narrow, by our tests.", "With spin–orbit coupling a gap in r²SCAN+rVV10 is usually too narrow, so it needn't be nearer the real one than the gap without."], "values": {"electron_mass_mₑ": 0.41, "electron_masses_by_direction_mₑ": {"along c": 0.4, "along a": 0.4, "along b": 0.45}, "electron_density_of_states_mass_mₑ": 0.87, "effective_density_of_conduction_states_at_300_K_per_cm3": 2e+19, "conduction_bottom_at": "Γ", "distance_to_the_next_conduction_band_eV": 0.0, "hole_mass_mₑ": 0.91, "hole_masses_by_direction_mₑ": {"along c": 0.83, "along a": 0.92, "along b": 1.0}, "hole_density_of_states_mass_mₑ": 1.4, "effective_density_of_valence_states_at_300_K_per_cm3": 4.4e+19, "valence_top_at": "Γ", "distance_to_the_next_valence_band_eV": 0.0}, "structure": {"cell": {"a": 10.067, "b": 14.228, "c": 5.028}, "sites": [["Ra", "4g", 0.2404, 0, 0], ["Ra", "4j", 0, 0.2448, 0.5], ["Te", "2c", 0.5, 0, 0.5], ["Te", "4e", 0.25, 0.25, 0], ["Se", "2d", 0, 0, 0.5]], "relaxed_in": "r²SCAN+rVV10", "starting_structure": "a guess, made by putting other elements into another crystal's structure, with its cell estimated from like compounds, by learned potentials and a fit to DFT's volumes"}, "ground_state": {"method": "r²SCAN+rVV10", "program": "dft", "energy_above_hull_meV_per_atom": 14, "magnetic_order": "none"}, "run_times": {"this_property": ["r²SCAN+rVV10 single point with band energies (8 atoms, 32 k-points, bands at 33 k-points): 44 s on 4 vCPUs (AMD EPYC).", "r²SCAN+rVV10 single point with band energies, 5 runs (8 atoms, 32 k-points): from 26 s (bands at 253 k-points) to 80 s (bands at 320 k-points) on 16 vCPUs, summing to 4.0 min.", "BoltzTraP2, band interpolation and Boltzmann transport (8 atoms, 7 bands, 683 irreducible k-points): 15 s on 4 vCPUs (AMD EPYC).", "Together these used 69 vCPU-minutes."]}}